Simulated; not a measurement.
{"formula": "Ca6InN5", "space_group": "P6_3/mcm", "property": "band gap", "method": {"name": "HSE06, without phonons or spin–orbit coupling, but for the values that name the coupling", "program": "dft", "known_error": "In our tests on 150 semiconductors to which it gave 1 to 4 eV, HSE06 missed the measured gap by 0.3 eV on average, and was up to about 1 eV too narrow in ionic ones."}, "structure": {"cell": {"a": 6.464, "c": 12.29}, "sites": [["Ca", "12k", 0.4187, 0, 0.121], ["In", "2a", 0, 0, 0.25], ["N", "4d", "1/3", "2/3", 0], ["N", "6g", 0.6831, 0, 0.25]], "relaxed_in": "r²SCAN", "starting_structure": "a guess, made by putting other elements into another crystal's structure, and relaxing or resizing it with learned potentials"}, "values": {"band_gap_eV": 1.52, "gap_type": "direct", "valence_top_at": "Γ", "conduction_bottom_at": "Γ", "least_direct_gap_eV": 1.52, "band_gap_with_spin_orbit_eV": 1.51}, "ground_state": {"method": "r²SCAN", "program": "dft", "energy_above_hull_meV_per_atom": 70, "band_gap_eV": 0.97, "magnetic_order": "none"}, "notes_on_the_results": {"notes": ["The gap with spin–orbit coupling is HSE06's, less the 0.01 eV that the coupling takes from the gap in r²SCAN on this structure."]}, "run_times": {"this_property": ["HSE06 single point with band energies (24 atoms, 75 k-points, bands at 5 k-points): 57 s on 16 vCPUs (AMD EPYC).", "r²SCAN+SOC single point with band energies (24 atoms, 75 k-points, with a search for the band edges over many further k-points): 23 s on 16 vCPUs (AMD EPYC).", "Together these used 21 vCPU-minutes.", "Of these, the runs added for a study of the band edges with spin–orbit coupling (methods run: r²SCAN+SOC) used 6.1 vCPU-minutes.", "A calculation may also rest on runs that weren't added for it."]}}